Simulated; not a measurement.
{"series": "Core-level shifts of Ga in rutile TiO₂", "what_changes": "its site, its partner and the charge", "about": "These values are gathered from the members' own records, and the series may have further members that aren't given here. A pair of members is compared in the methods that have both. The methods disagree on it if two put it in opposite orders, each by more than any stated margin, and it's otherwise too close to tell if one is within that margin. Signs are counted likewise. A percentage is null where the mean size is within the margin. Agreement between methods doesn't show that they're right.", "quantities": [{"quantity": "its Ga 2p shift, against the line of Ga_Ti(-1) in the same crystal, in eV", "methods_and_checks": ["Each is a ΔSCF shift in VASP, with a whole core hole, on r²SCAN's structure in a cell of 144 sites, and is positive for a higher binding energy. A small v is a vacancy. This method missed its lab check: r²SCAN's shifts of hosts' atoms were a mean 56% off those measured for the same bonds at surfaces, at interfaces and in films, mostly too large at charged defects and too small at neutral ones, and its shifts of guests were 89% off. That of Si–H in silicon had the wrong sign, and no metal's line was checked."], "members": [{"member": "Al_Ti–Ga_Ti(-2)", "note": "The Ga has 6 O at 1.96 to 1.99 Å.", "r²SCAN": 0.0, "HSE06": -0.01, "PBEsol": 0.01}, {"member": "Ga_Ti–Ga_Ti(-2)", "note": "The Ga has 6 O at 1.95 to 1.99 Å.", "r²SCAN": -0.05, "HSE06": -0.06, "PBEsol": -0.03}, {"member": "Ga_Ti–H_i(0)", "note": "The Ga has 6 O at 1.94 to 2.03 Å.", "r²SCAN": 0.08, "HSE06": 0.1, "PBEsol": 0.06}, {"member": "Ga_Ti–Mg_Ti(-3)", "note": "The Ga has 6 O at 1.93 to 2.00 Å.", "r²SCAN": -0.1, "HSE06": -0.11, "PBEsol": -0.07}, {"member": "Ga_Ti–v_O(+1)", "note": "The Ga has 5 O at 1.86 to 1.97 Å.", "r²SCAN": 0.28, "HSE06": 0.32, "PBEsol": 0.27}], "agreement": {"margin": 0.1, "all methods": {"on_each_member's_sign": {"agree": 1, "disagree": 0, "too_close_to_tell": 4}, "on_each_pair's_order": {"agree": 5, "disagree": 0, "too_close_to_tell": 5}}, "HSE06 against r²SCAN": {"on_each_member's_sign": {"agree": 1, "disagree": 0, "too_close_to_tell": 4}, "on_each_pair's_order": {"agree": 6, "disagree": 0, "too_close_to_tell": 4}, "mean_difference": 0.006, "mean_absolute_difference_as_percent_of_the_mean_size": 17.6, "mean_absolute_difference_in_changes_between_members_as_percent_of_their_mean_size": 14.6}, "PBEsol against r²SCAN": {"on_each_member's_sign": {"agree": 1, "disagree": 0, "too_close_to_tell": 4}, "on_each_pair's_order": {"agree": 5, "disagree": 0, "too_close_to_tell": 5}, "mean_difference": 0.006, "mean_absolute_difference_as_percent_of_the_mean_size": 17.6, "mean_absolute_difference_in_changes_between_members_as_percent_of_their_mean_size": 14.6}}}]}